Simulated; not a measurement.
{"formula": "Ba(PF6)F", "space_group": "P-1", "property": "infrared spectrum", "method": {"name": "r²SCAN, from the harmonic vibrations at Γ and the Born charges", "program": "dft", "known_error": "In our tests of r²SCAN on 200 measured infrared and Raman lines of 41 crystals, half of the frequencies were within 1.6% and nine in ten within 7%, soft ones worst, but no intensity was compared with a measurement."}, "notes": ["By symmetry, the optical modes are 27Ag, seen in Raman spectra alone; and 24Au, seen in infrared spectra alone.", "Only a few kinds of bond are examined in naming a mode's motion, so it may also stretch others.", "The lines are at their harmonic, transverse frequencies. Stability away from Γ wasn't calculated. Intensities are areas, averaged over directions and for a mole of the formula as it's written. A relative one has the largest as 100, and is null where symmetry forbids the line. Only the main shares of the kinetic energy are given.", "The remaining notes are on the crystal's structure and ground state.", "The gap of a halide in r²SCAN is typically 25 to 35% too narrow, by our tests."], "caution": "Some of these results are doubtful; see the notes after them.", "structure": {"cell": {"a": 4.705, "b": 7.306, "c": 7.516, "alpha": 106.23, "beta": 102.12, "gamma": 90.3}, "sites": [["Ba", "2i", 0.1691, 0.3317, 0.2772], ["P", "2i", 0.3576, 0.1907, 0.7951], ["F", "2i", 0.1096, 0.0691, 0.8459], ["F", "2i", 0.1492, 0.1808, 0.5941], ["F", "2i", 0.2149, 0.386, 0.8942], ["F", "2i", 0.2837, 0.5905, 0.5946], ["F", "2i", 0.3951, 0.6865, 0.2478], ["F", "2i", 0.4367, 0.7954, 0.9973], ["F", "2i", 0.5048, 0.0045, 0.2964]], "relaxed_in": "r²SCAN", "starting_structure": "a guess, made by putting other elements into another crystal's structure, and relaxing or resizing it with learned potentials"}, "values": {"infrared_active_lines": 24, "strongest_line_cm-1": 824, "its_intensity_km_per_mol": 727, "total_intensity_km_per_mol": 2866, "highest_polar_longitudinal_frequency_cm-1": 915, "lines": [{"frequency_cm-1": 54, "symmetry": "Au", "relative_intensity": 3, "raman_active": false, "kinetic_energy": "F 54%, Ba 37%"}, {"frequency_cm-1": 54, "symmetry": "Ag", "relative_intensity": null, "raman_active": true, "kinetic_energy": "Ba 72%, F 23%"}, {"frequency_cm-1": 58, "symmetry": "Ag", "relative_intensity": null, "raman_active": true, "kinetic_energy": "F 80%, P 18%", "motion": "shifts PF₆ groups"}, {"frequency_cm-1": 68, "symmetry": "Au", "relative_intensity": 2, "raman_active": false, "kinetic_energy": "F 78%, Ba 18%", "motion": "turns PF₆ groups"}, {"frequency_cm-1": 76, "symmetry": "Au", "relative_intensity": 4, "raman_active": false, "kinetic_energy": "F 64%, Ba 30%"}, {"frequency_cm-1": 77, "symmetry": "Ag", "relative_intensity": null, "raman_active": true, "kinetic_energy": "F 50%, Ba 45%"}, {"frequency_cm-1": 82, "symmetry": "Ag", "relative_intensity": null, "raman_active": true, "kinetic_energy": "F 81%, Ba 17%", "motion": "turns PF₆ groups"}, {"frequency_cm-1": 85, "symmetry": "Au", "relative_intensity": 0, "raman_active": false, "kinetic_energy": "F 98%", "motion": "turns PF₆ groups"}, {"frequency_cm-1": 86, "symmetry": "Ag", "relative_intensity": null, "raman_active": true, "kinetic_energy": "F 59%, Ba 39%"}, {"frequency_cm-1": 95, "symmetry": "Ag", "relative_intensity": null, "raman_active": true, "kinetic_energy": "F 89%", "motion": "turns PF₆ groups"}, {"frequency_cm-1": 96, "symmetry": "Au", "relative_intensity": 5, "raman_active": false, "kinetic_energy": "F 70%, Ba 26%"}, {"frequency_cm-1": 96, "symmetry": "Au", "relative_intensity": 6, "raman_active": false, "kinetic_energy": "F 66%, Ba 29%"}, {"frequency_cm-1": 98, "symmetry": "Ag", "relative_intensity": null, "raman_active": true, "kinetic_energy": "F 76%", "motion": "shifts PF₆ groups"}, {"frequency_cm-1": 106, "symmetry": "Ag", "relative_intensity": null, "raman_active": true, "kinetic_energy": "F 83%", "motion": "shifts PF₆ groups"}, {"frequency_cm-1": 129, "symmetry": "Ag", "relative_intensity": null, "raman_active": true, "kinetic_energy": "Ba 85%"}, {"frequency_cm-1": 146, "symmetry": "Ag", "relative_intensity": null, "raman_active": true, "kinetic_energy": "F 86%"}, {"frequency_cm-1": 171, "symmetry": "Au", "relative_intensity": 5, "raman_active": false, "kinetic_energy": "F 96%"}, {"frequency_cm-1": 252, "symmetry": "Au", "relative_intensity": 29, "raman_active": false, "kinetic_energy": "F 89%"}, {"frequency_cm-1": 263, "symmetry": "Ag", "relative_intensity": null, "raman_active": true, "kinetic_energy": "F 100%"}, {"frequency_cm-1": 283, "symmetry": "Au", "relative_intensity": 21, "raman_active": false, "kinetic_energy": "F 91%"}, {"frequency_cm-1": 306, "symmetry": "Ag", "relative_intensity": null, "raman_active": true, "kinetic_energy": "F 98%"}, {"frequency_cm-1": 311, "symmetry": "Au", "relative_intensity": 0, "raman_active": false, "kinetic_energy": "F 100%", "motion": "bends PF₆ groups"}, {"frequency_cm-1": 311, "symmetry": "Ag", "relative_intensity": null, "raman_active": true, "kinetic_energy": "F 100%", "motion": "bends PF₆ groups"}, {"frequency_cm-1": 313, "symmetry": "Ag", "relative_intensity": null, "raman_active": true, "kinetic_energy": "F 100%", "motion": "bends PF₆ groups"}, {"frequency_cm-1": 314, "symmetry": "Au", "relative_intensity": 0, "raman_active": false, "kinetic_energy": "F 100%", "motion": "bends PF₆ groups"}, {"frequency_cm-1": 316, "symmetry": "Au", "relative_intensity": 0, "raman_active": false, "kinetic_energy": "F 100%", "motion": "bends PF₆ groups"}, {"frequency_cm-1": 318, "symmetry": "Ag", "relative_intensity": null, "raman_active": true, "kinetic_energy": "F 99%", "motion": "bends PF₆ groups"}, {"frequency_cm-1": 459, "symmetry": "Au", "relative_intensity": 0, "raman_active": false, "kinetic_energy": "F 100%", "motion": "bends PF₆ groups"}, {"frequency_cm-1": 464, "symmetry": "Ag", "relative_intensity": null, "raman_active": true, "kinetic_energy": "F 100%", "motion": "bends PF₆ groups"}, {"frequency_cm-1": 465, "symmetry": "Au", "relative_intensity": 0, "raman_active": false, "kinetic_energy": "F 100%", "motion": "bends PF₆ groups"}, {"frequency_cm-1": 466, "symmetry": "Ag", "relative_intensity": null, "raman_active": true, "kinetic_energy": "F 100%", "motion": "bends PF₆ groups"}, {"frequency_cm-1": 469, "symmetry": "Au", "relative_intensity": 0, "raman_active": false, "kinetic_energy": "F 100%", "motion": "bends PF₆ groups"}, {"frequency_cm-1": 469, "symmetry": "Ag", "relative_intensity": null, "raman_active": true, "kinetic_energy": "F 100%", "motion": "bends PF₆ groups"}, {"frequency_cm-1": 538, "symmetry": "Ag", "relative_intensity": null, "raman_active": true, "kinetic_energy": "F 91%"}, {"frequency_cm-1": 541, "symmetry": "Au", "relative_intensity": 9, "raman_active": false, "kinetic_energy": "F 81%, P 19%", "motion": "bends PF₆ groups"}, {"frequency_cm-1": 541, "symmetry": "Au", "relative_intensity": 9, "raman_active": false, "kinetic_energy": "F 81%, P 19%", "motion": "bends PF₆ groups"}, {"frequency_cm-1": 543, "symmetry": "Au", "relative_intensity": 0, "raman_active": false, "kinetic_energy": "F 97%", "motion": "stretches P–F antisymmetrically"}, {"frequency_cm-1": 543, "symmetry": "Ag", "relative_intensity": null, "raman_active": true, "kinetic_energy": "F 83%, P 17%", "motion": "bends PF₆ groups"}, {"frequency_cm-1": 547, "symmetry": "Ag", "relative_intensity": null, "raman_active": true, "kinetic_energy": "F 97%", "motion": "stretches P–F antisymmetrically"}, {"frequency_cm-1": 553, "symmetry": "Au", "relative_intensity": 11, "raman_active": false, "kinetic_energy": "F 79%, P 21%", "motion": "bends PF₆ groups"}, {"frequency_cm-1": 558, "symmetry": "Ag", "relative_intensity": null, "raman_active": true, "kinetic_energy": "F 83%, P 17%", "motion": "bends PF₆ groups"}, {"frequency_cm-1": 560, "symmetry": "Ag", "relative_intensity": null, "raman_active": true, "kinetic_energy": "F 92%"}, {"frequency_cm-1": 566, "symmetry": "Au", "relative_intensity": 1, "raman_active": false, "kinetic_energy": "F 99%", "motion": "stretches P–F antisymmetrically"}, {"frequency_cm-1": 724, "symmetry": "Au", "relative_intensity": 7, "raman_active": false, "kinetic_energy": "F 95%", "motion": "stretches P–F"}, {"frequency_cm-1": 728, "symmetry": "Ag", "relative_intensity": null, "raman_active": true, "kinetic_energy": "F 97%", "motion": "stretches P–F symmetrically"}, {"frequency_cm-1": 798, "symmetry": "Ag", "relative_intensity": null, "raman_active": true, "kinetic_energy": "P 56%, F 44%", "motion": "stretches P–F antisymmetrically"}, {"frequency_cm-1": 799, "symmetry": "Au", "relative_intensity": 88, "raman_active": false, "kinetic_energy": "P 55%, F 45%", "motion": "stretches P–F antisymmetrically"}, {"frequency_cm-1": 806, "symmetry": "Au", "relative_intensity": 92, "raman_active": false, "kinetic_energy": "P 57%, F 43%", "motion": "stretches P–F antisymmetrically"}, {"frequency_cm-1": 824, "symmetry": "Au", "relative_intensity": 100, "raman_active": false, "kinetic_energy": "P 59%, F 41%", "motion": "stretches P–F antisymmetrically"}, {"frequency_cm-1": 845, "symmetry": "Ag", "relative_intensity": null, "raman_active": true, "kinetic_energy": "P 62%, F 38%", "motion": "stretches P–F antisymmetrically"}, {"frequency_cm-1": 854, "symmetry": "Ag", "relative_intensity": null, "raman_active": true, "kinetic_energy": "P 62%, F 38%", "motion": "stretches P–F antisymmetrically"}]}, "ground_state": {"method": "r²SCAN", "program": "dft", "energy_above_hull_meV_per_atom": 0, "magnetic_order": "none"}, "notes_on_the_results": {"notes": ["The second strongest line, at 806 cm⁻¹, is 92% as strong as the strongest, so a small error could make them change places.", "The Born charges, as means over directions and each element's atoms, are 2.66 for Ba, 4.05 for P and −0.96 for F. A line's dipole needn't follow from the mean Born charges, since their principal values run from −1.75 to −0.60 for F."]}, "run_times": {"this_property": ["r²SCAN DFPT Γ-point phonons, permittivity and Born charges with their ground state (18 atoms, 45 k-points, further k-points of its own for the field's response): 32 s on 16 vCPUs (AMD EPYC)."]}}